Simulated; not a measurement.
{"formula": "In5GaS6", "space_group": "P2_1/m", "property": "orbital make-up of the electronic states", "method": {"name": "r²SCAN, with Löwdin's projections of the states", "program": "our DFT code", "known_error": "In our tests on 61 crystals, our DFT code and VASP agreed within 0.05 eV on a centre and 1 point on a share nine times in ten, but another choice of orbitals often changes a share by 10 to 60% of itself, and typically moves a centre by 0.1 eV, or by 0.3 for an early metal's d and 0.7 for a metal's p."}, "notes": ["Our DFT code projects the states on free atoms' orbitals, made orthogonal by Löwdin's method, and our own script averages over energy, so counts and shares are approximate.", "A shell's centre is the mean energy of the middle 80% of its filled states, over all its element's atoms, and its marks are the means around their 10% and 90% points. Its count includes its share of the bonds, so a formally empty shell has one too.", "Energies are from the valence-band top, and states are counted down to −17 eV. A shell may have gaps between its marks, so its centre is a mean and needn't be a level. Weight in a distant band can pull a mark far out, and the centre too.", "The shares of the highest filled and the lowest empty state are means over any states that are degenerate with them. Those within 0.3 eV can differ, since a flatter band nearby can outweigh that state.", "The rest of the states lies in shells that aren't named, such as most elements' outer s, or in no orbital, as between the atoms.", "These states are calculated without spin–orbit coupling, which would split In 5p.", "The remaining notes are on the crystal's structure and ground state.", "The gap in r²SCAN is typically 20 to 30% too narrow, by our tests."], "values": {"filled_shells": {"In 5s": {"electrons_per_atom": 1.0, "centre_eV": -5.73, "lower_mark_eV": -10.8, "upper_mark_eV": -2.2}, "In 5p": {"electrons_per_atom": 1.6, "centre_eV": null, "lower_mark_eV": null, "upper_mark_eV": -1.4}, "Ga 4s": {"electrons_per_atom": 1.9, "centre_eV": -3.55, "lower_mark_eV": -6.2, "upper_mark_eV": -0.6}, "Ga 4p": {"electrons_per_atom": 1.0, "centre_eV": null, "lower_mark_eV": null, "upper_mark_eV": -1.2}, "S 3p": {"electrons_per_atom": 4.6, "centre_eV": -2.94, "lower_mark_eV": -5.7, "upper_mark_eV": -1.2}}, "shares_within_0.3_eV_of_the_valence_band_top_percent": {"S 3p": 57, "Ga 4s": 21, "In 5p": 9, "In 5s": 4, "Ga 4p": 4, "the rest": 4}, "shares_within_0.3_eV_of_the_conduction_band_bottom_percent": {"In 5s": 41, "S 3p": 27, "Ga 4p": 9, "In 5p": 8, "Ga 4s": 1, "the rest": 14}, "shares_of_the_highest_filled_state_percent": {"S 3p": 65, "Ga 4s": 22, "In 5p": 6, "In 5s": 4, "Ga 4p": 1, "the rest": 3}, "shares_of_the_lowest_empty_state_percent": {"In 5s": 41, "S 3p": 20, "Ga 4p": 12, "In 5p": 10, "the rest": 16}}, "structure": {"cell": {"a": 8.831, "b": 3.923, "c": 17.421, "beta": 93.78}, "sites": [["In", "2e", 0.0364, 0.25, 0.1251], ["In", "2e", 0.1116, 0.25, 0.6182], ["In", "2e", 0.3124, 0.25, 0.5005], ["In", "2e", 0.657, 0.25, 0.9514], ["In", "2e", 0.7582, 0.25, 0.1863], ["Ga", "2e", 0.3311, 0.25, 0.2907], ["S", "2e", 0.0588, 0.25, 0.3646], ["S", "2e", 0.1649, 0.25, 1.0007], ["S", "2e", 0.3124, 0.25, 0.7326], ["S", "2e", 0.5342, 0.25, 0.087], ["S", "2e", 0.5965, 0.25, 0.5762], ["S", "2e", 0.7945, 0.25, 0.8212]], "relaxed_in": "r²SCAN", "starting_structure": "a guess, made by putting other elements into another crystal's structure, and relaxing or resizing it with learned potentials"}, "ground_state": {"method": "r²SCAN", "program": "our DFT code", "energy_above_hull_meV_per_atom": 79, "magnetic_order": "none"}, "notes_on_the_results": {"notes": ["Part of In 5p lies far down, among the s bands, which pull its lower mark down to −13.1 eV, and can pull its centre too, which comes out at −5.10 eV, so neither is given as a value.", "Part of Ga 4p lies far down, among the s bands, which pull its lower mark down to −12.8 eV, and can pull its centre too, which comes out at −4.38 eV, so neither is given as a value."]}, "run_times": {"this_property": ["Our DFT code, r²SCAN single point with density of states (24 atoms, 63 k-points, 392-point k-mesh for the density of states): 76 s on 16 vCPUs (AMD EPYC)."]}}